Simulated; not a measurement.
{"property": "cleavage with guests", "host": "Rh", "host_structure": "fcc", "plane": "(1 1 1)", "guest": "Au on Rh sites", "coverage": "4.0 per nm², which is 1 in 4 of the plane's own cells", "series": ["The cleavage of fcc Rh on (1 1 1), with guests on Rh sites, 1 in 4 cells", "The cleavage of fcc Rh on (1 1 1), with Au on Rh sites"], "definition": "The guests lie in an ordered sheet at the cut. The work of separation is the energy to part the crystal at a cut, per unit area, and so is the sum of the two new faces' energies. The rigid one moves the two sides apart with no atom relaxed, and the traction is its slope with the opening. The relaxed work's change for each guest is the guest's energy on the new face less that in the crystal, which is the segregation energy in Rice and Wang's theory of embrittlement. A negative one weakens the crystal. The number of guests is fixed, as in a fast fracture, and every cell is neutral. The relaxed work takes them from their lowest form in the crystal to their lowest on a face, and the rigid one parts the crystal as it has relaxed around them. The rigid values are those of one cut. The cut one layer further along, or one that leaves the guests on the other half, can be weaker. Other defects of the same atoms in the crystal, such as an interstitial guest beside a vacancy, weren't searched, and may be lower. The z axis is the plane's normal, so a slab's upper face is (1 1 1).", "method": "r²SCAN in VASP 6.6.1 (a patched build), on 28 sites that are 15.4 Å thick, in a cell of 5.37 × 5.37 Å at 60°, with about 12.5 Å of vacuum once they're apart. The learned potential PET-MAD ranked the plane's cuts, of which r²SCAN's lowest was taken, and searched the clean faces for a reconstruction in this cell. It then relaxed the guest from the faces' outermost Rh sites, and from each sort of Rh site in the crystal, in 22 relaxations. r²SCAN relaxed the lowest forms, and every value and structure here is DFT's. In the crystal the plane's lattice and the cell's lean were held, and its height relaxed on the coarser mesh, so the traction at no opening isn't quite zero. The guest was given no moment of its own in its relaxations. In the guest's relaxations, the host's own atoms were given moments only on a face whose clean form has some. Proposed forms in which a layer peels off, or a whole dense plane of a clean face slides onto other sites, were left out, since in a metastable crystal they begin another phase. The slab's middle, with 4 of its atoms, was held as in the crystal. The rest was relaxed on 25 k-points, and the energy is on 75 k-points, with Methfessel–Paxton smearing of 0.16 eV and, where its faces differ, a dipole correction. A relaxation had that only if the slab has a gap and its two vacuum levels differ by over 1 eV. The closed cell has the same points in the plane, and its cut was opened by lengthening its third vector, with fewer points along that as it opens, which can move the curve's tail by up to 3% of the work. All values are from plane waves to 600 eV and the PAW datasets Rh_sv_GW and Au_sv_GW. Stresses were corrected for the basis's Pulay stress. Moments, parallel on each face, were tried on any d elements among the atoms that lose bonds. A magnetic state is given if it's over 4 meV lower, so where moments are just setting in, a traction can be too high by a few per cent of the peak. PBEsol, RPBE and r²SCAN+rVV10 repeated the key energies, and the traction at r²SCAN's peak, as single points on its structures, strained to their own lattices, but for r²SCAN+rVV10, which is on r²SCAN's. The other functionals had the starting moments of r²SCAN's magnetic states, and tried no others. Bader's charges are from critic2. Neighbours are listed out to 3.28 Å, or to 1.22 times the nearest one's distance if that is more, and gaps are those on the k-mesh. There is no spin–orbit coupling, zero-point motion or temperature.", "known_errors": "On the cases calculated so far, the main method missed its check against published measurements, most of them taken from abstracts or at second hand: against solutes' measured enthalpies of segregation to elements' surfaces, the sign was right in 63 of 69. The size was off by 85% (0.33 eV) at the median of 30, and typically 1.7 times the measured one, and the order was right in 87% of the pairs whose measurements differ by over 30%. In a few tests, a finer k-mesh, a thicker slab or single points in a second code, our DFT code, moved a guest's change in the relaxed work by about 0.01 eV, or under 1% of its cell's work. A harder search of 9 random cases moved none by over 0.01 eV. Those forms are included, but a face, or a guest on a site, may have a lower one too. The changes in the rigid work and the traction depend far more on the guest's form, and on how it lies to the cut: with N in AlN, two equally low forms give the first as 0.0 and −1.0 eV. ", "doubts": ["Some of these results are doubtful; see the notes after them."], "change_in_the_relaxed_work_eV_per_guest": {"r2SCAN": -1.09, "PBEsol": -1.08, "RPBE": -1.05, "r2SCAN+rVV10": -1.09}, "agreement_on_that_change": "The methods agree on the sign. They span 0.04 eV, or 4% of their mean size.", "change_in_the_relaxed_work_percent": {"r2SCAN": -15.4, "PBEsol": -14.3, "RPBE": -17.8, "r2SCAN+rVV10": -13.1}, "change_in_the_rigid_work_eV_per_guest": {"r2SCAN": -1.0, "PBEsol": -0.94, "RPBE": -0.89, "r2SCAN+rVV10": -1.01}, "change_in_the_peak_traction_percent": {"r2SCAN": -12.9, "PBEsol": -11.7, "RPBE": -13.8, "r2SCAN+rVV10": -12.0}, "agreement_on_the_traction's_change": "The methods agree on the sign. They span 2.1 percentage points, or 17% of their mean size.", "relaxed_work_of_separation_J_per_m2": {"with_guests": {"r2SCAN": 3.84, "PBEsol": 4.21, "RPBE": 3.0, "r2SCAN+rVV10": 4.62}, "clean": {"r2SCAN": 4.54, "PBEsol": 4.91, "RPBE": 3.65, "r2SCAN+rVV10": 5.32}}, "peak_traction_GPa": {"with_guests": {"r2SCAN": 30.1, "PBEsol": 33.4, "RPBE": 25.7, "r2SCAN+rVV10": 32.6}, "clean": {"r2SCAN": 34.5, "PBEsol": 37.8, "RPBE": 29.8, "r2SCAN+rVV10": 37.1}}, "cut": {"bonds_broken_in_the_cell": "12 Rh–Rh of 2.69 Å", "outermost_atoms": "4 Rh on both faces", "gap_between_its_atomic_planes_ang": 2.19}, "perfect_crystal_r2SCAN": {"space_group": "Fm-3m (225)", "conventional_cell_to_which_the_indices_refer": {"a_ang": 3.8}, "atoms": [{"element": "Rh", "neighbours_ang": "12 Rh at 2.687", "bader_charge_e": 0.0}]}, "guest_in_the_crystal_r2SCAN": {"distance_from_the_cut's_middle_ang": 1.13, "neighbours_ang": "6 Rh at 2.687, 6 Rh at 2.751", "bader_charge_e": -0.24, "expansion_along_the_normal_on_the_coarser_mesh_ang": 0.1, "that_on_the_finer_mesh_estimated_from_its_remaining_stress_ang": 0.08, "starts_on_the_coarser_mesh": [{"start": "one of the search's", "ended": "as the one given"}], "structure": {"cell_ang": [[5.374, 0.0, 0.0], [2.687, 4.654, 0.0], [-2.687, -1.551, 15.461]], "atoms_ang": ["Rh 1.344 0.776 1.104", "Rh 2.686 1.551 3.329", "Rh 4.031 2.327 5.525", "Rh 5.375 3.103 7.727", "Rh 6.718 3.879 9.921", "Rh 8.045 4.645 12.098", "Rh 2.671 3.112 1.155", "Rh 4.031 3.880 3.329", "Rh 5.375 4.654 5.525", "Rh 6.718 5.430 7.727", "Rh 8.060 6.207 9.924", "Rh 9.405 7.000 12.098", "Rh 10.749 7.757 14.357", "Rh 4.031 0.757 1.155", "Rh 5.376 1.551 3.329", "Rh 6.718 2.328 5.525", "Rh 8.061 3.103 7.727", "Rh 9.405 3.877 9.924", "Rh 10.765 4.645 12.098", "Rh 12.092 5.430 14.357", "Rh 5.390 3.112 1.155", "Rh 6.718 3.879 3.331", "Rh 8.061 4.654 5.525", "Rh 9.405 5.430 7.728", "Rh 10.750 6.207 9.924", "Rh 12.092 6.981 12.149", "Rh 13.436 7.757 14.357", "Au 9.405 5.430 14.357"]}}, "guest_on_a_face_r2SCAN": {"face": "upper", "height_over_the_host's_outermost_atom_ang": 0.28, "neighbours_ang": "6 Rh at 2.702, 3 Rh at 2.907", "bader_charge_e": -0.26, "work_function_eV": {"upper_face": 5.23, "lower_face": 5.14}, "starts_on_the_coarser_mesh": [{"start": "one of the search's", "ended": "as the one given"}], "structure": {"cell_ang": [[5.374, 0.0, 0.0], [2.687, 4.654, 0.0], [0.0, 0.0, 25.7]], "atoms_ang": ["Rh 1.344 0.775 6.293", "Rh 2.688 1.551 8.442", "Rh 4.031 2.327 10.624", "Rh 5.375 3.102 12.832", "Rh 6.718 3.878 15.018", "Rh 8.059 4.652 17.204", "Rh 2.688 3.102 6.299", "Rh 4.031 3.878 8.442", "Rh 5.374 4.654 10.618", "Rh 6.718 5.430 12.832", "Rh 8.063 6.205 15.044", "Rh 9.405 6.984 17.204", "Rh 10.749 7.757 19.378", "Rh 4.031 0.776 6.299", "Rh 5.374 1.551 8.442", "Rh 6.718 2.326 10.618", "Rh 8.062 3.102 12.832", "Rh 9.405 3.879 15.044", "Rh 10.751 4.652 17.204", "Rh 12.092 5.429 19.378", "Rh 5.374 3.102 6.299", "Rh 6.718 3.878 8.442", "Rh 8.062 4.654 10.618", "Rh 9.405 5.430 12.832", "Rh 10.748 6.205 15.044", "Rh 12.092 6.981 17.218", "Rh 13.436 7.757 19.378", "Au 9.405 5.430 19.661"]}}, "clean_slab_r2SCAN": {"work_function_eV": 5.12, "largest_move_from_the_crystal's_sites_ang": 0.05}, "rigid_opening_with_guests_r2SCAN": {"columns": ["opening_ang", "energy_J_per_m2", "traction_GPa", "largest_moment_muB"], "rows": ["0 | 0.0 | 0.74 | –", "0.25 | 0.391 | 25.8 | –", "0.45 | 0.965 | 30.1 | –", "0.65 | 1.551 | 28.0 | 0.34", "0.9 | 2.186 | 22.8 | 0.5", "1.4 | 3.061 | 12.7 | 0.64", "2.2 | 3.678 | 4.2 | 0.7", "apart | 3.955 | – | 0.69"]}, "rigid_opening_clean_r2SCAN": {"columns": ["opening_ang", "energy_J_per_m2", "traction_GPa"], "rows": ["0 | 0.0 | 0.17", "0.25 | 0.437 | 29.2", "0.45 | 1.093 | 34.5", "0.65 | 1.77 | 32.6", "0.9 | 2.513 | 26.8", "1.4 | 3.545 | 15.1", "2.2 | 4.276 | 4.88", "apart | 4.594 | –"]}, "notes_on_the_results": {"doubts": ["From either of two starts, a single point for PBEsol's value kept under half the moments of the state that it repeats, so it may be another magnetic state's.", "From either of two starts, a single point for RPBE's value kept under half the moments of the state that it repeats, so it may be another magnetic state's.", "r²SCAN gave the host's atoms at the faces moments of up to 0.69 μB, though the crystal isn't a magnet. It tends to overstate metals' magnetism."]}, "run_times": ["r²SCAN relaxation of the crystal, in VASP (1 atoms): 168 s on 16 vCPUs (AMD EPYC).", "a search of cuts and their faces on the learned potential PET-MAD (7 atoms): 60 s on 16 vCPUs (Intel Xeon).", "r²SCAN relaxation of a slab, in VASP (7 atoms): 399 s on 16 vCPUs (AMD EPYC).", "r²SCAN trial of moments, in VASP (7 atoms): 632 s on 16 vCPUs (AMD EPYC).", "r²SCAN relaxation of a slab, from a shake, in VASP (7 atoms): 745 s on 16 vCPUs (AMD EPYC).", "a search of faces in a wider cell on the learned potential PET-MAD (28 atoms): 215 s on 16 vCPUs (AMD EPYC).", "r²SCAN relaxation of a slab, in VASP, 2 runs (28 atoms): 482 to 1,448 s each on 32 vCPUs (AMD EPYC, Intel Xeon).", "r²SCAN trial of moments, in VASP (28 atoms): 1,344 s on 32 vCPUs (AMD EPYC).", "r²SCAN relaxation of a slab, from a shake, in VASP (28 atoms): 6,677 s on 32 vCPUs (AMD EPYC).", "a search of a guest's sites on the learned potential PET-MAD (28 atoms): 170 s on 16 vCPUs (Intel Xeon).", "r²SCAN single point of the closed cell, in VASP, 3 runs (28 atoms): 384 to 935 s each on 32 vCPUs (AMD EPYC, Intel Xeon).", "r²SCAN single point of a slab, in VASP, 4 runs (28 atoms): 1,616 to 3,911 s each on 32 vCPUs (AMD EPYC, Intel Xeon).", "r²SCAN single point of a partly opened cut, in VASP, 12 runs (28 atoms): 842 to 5,581 s each on 32 vCPUs (AMD EPYC, Intel Xeon).", "PBEsol relaxation of the crystal, in VASP (1 atoms): 27 s on 16 vCPUs (AMD EPYC).", "PBEsol single point of the closed cell, in VASP, 2 runs (28 atoms): 501 to 609 s each on 32 vCPUs (AMD EPYC).", "PBEsol single point of a slab, in VASP, 5 runs (28 atoms): 475 to 1,887 s each on 32 vCPUs (AMD EPYC, Intel Xeon).", "PBEsol single point of a partly opened cut, in VASP, 2 runs (28 atoms): 564 to 734 s each on 32 vCPUs (AMD EPYC).", "RPBE relaxation of the crystal, in VASP (1 atoms): 35 s on 16 vCPUs (AMD EPYC).", "RPBE single point of the closed cell, in VASP, 2 runs (28 atoms): 401 to 981 s each on 32 vCPUs (AMD EPYC, Intel Xeon).", "RPBE single point of a slab, in VASP, 5 runs (28 atoms): 646 to 2,530 s each on 32 vCPUs (AMD EPYC, Intel Xeon).", "RPBE single point of a partly opened cut, in VASP, 2 runs (28 atoms): 758 to 878 s each on 32 vCPUs (AMD EPYC).", "r²SCAN+rVV10 single point of the closed cell, in VASP, 2 runs (28 atoms): 573 to 1,121 s each on 32 vCPUs (AMD EPYC).", "r²SCAN+rVV10 single point of a slab, in VASP, 4 runs (28 atoms): 882 to 4,228 s each on 32 vCPUs (AMD EPYC, Intel Xeon).", "r²SCAN+rVV10 single point of a partly opened cut, in VASP, 2 runs (28 atoms): 1,150 to 1,178 s each on 32 vCPUs (AMD EPYC).", "r²SCAN relaxation of the crystal with its guest, in VASP (28 atoms): 1,073 s on 32 vCPUs (Intel Xeon)."]}